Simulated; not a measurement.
{"material": "P6₃/mmc MnBi(10-10) on Pnma Sr₃SiO(100)", "family": "metals on semiconductors and insulators", "design": {"substrate": "Sr3SiO", "film": "MnBi", "fit": 1}, "method": "One abrupt interface between two stoichiometric slabs in vacuum, at 0 K, with the film strained to the substrate. Indices are on the axes of each space group's standard setting. Each crystal was relaxed beforehand in r²SCAN+rVV10 in VASP. The learned potential PET-MAD ranked its faces and endings, and with D3 chose the arrangement, and but for magnetic metals and some other magnets set the film's thinning and inner displacements and each slab's far face, which DFT holds as they are. r²SCAN+rVV10 in our DFT code (PAW, 480 eV, dipole correction) relaxed up to 6 Å on each side of the interface, and the same atoms of each slab alone, for up to three pairs of endings. The values are those of the pair with the highest work of separation less the cost of its two cuts, which is the potential's less what the bare slabs gain in DFT. Band edges are those of the unstrained bulk crystals in HSE06, plus any spin–orbit shift from r²SCAN in VASP, lined up by the atoms' potentials in each slab's middle, and followed to the interface along any field there.", "check_against_measurements": {"summary": "The barriers were compared with published measurements on 249 pairs, whatever face was measured and with a pair's two barriers related by its measured gap, and were 0.45 eV off for electrons and 0.53 for holes (root mean square), with the largest misses on wide gaps. Their differences between two substrates under one metal beat predicting none, though for electrons only narrowly without the gaps of over 5 eV, but those between two metals on one substrate didn't: they were 0.44 eV off against 0.38, though 70% of those measured at 0.2 eV or more had the right sign. The works were compared with those of 62 pairs, mostly from liquid drops on ceramics or glass and then raised by 28% (the median by which the solid metals' calculated surface energies exceed their liquids' measured surface tensions), and were 0.76 J/m² too high on average, most of all on nitrides, SiC and diamond, and their differences were worse than predicting none (1.04 against 0.54 J/m²). The dipole is unchecked. Where two metals' barriers were calculated to differ by 0.65 eV or more, the measured difference was typically a third of that, so a ranking of metals is the calculation's, and may not hold in real contacts. The 25 electron barriers that were calculated at 0.6 eV or less, with 1.5 eV or more for holes, were 0.5 eV too low on average. About a fifth of the library was added after this comparison: most of its magnets, ordered alloys and semimetals, every crystal of over 24 atoms, and those with Pr, Nd or a noble gas. Eleven electron barriers with those metals, seven of them Cr's, were then 0.77 eV off, or 0.43 without Cr on BN, which was 2.2 eV too low. Three more were stopped unfinished.", "properties": {"electron barrier": {"bar": "missed, with an error in a change of substrate of 0.63 eV, against a bar of 0.40 and 1.31 for predicting no change", "least_change_taken_as_resolved": "0.65 eV"}, "hole barrier": {"bar": "missed, with an error in a change of substrate of 0.80 eV, against a bar of 0.40 and 1.71 for predicting no change", "least_change_taken_as_resolved": "0.8 eV"}}, "failed": {"a barrier's change between two metals on one substrate": "an error of 0.44 eV, against a bar of 0.40 and 0.38 for predicting no change", "work of separation": "an error in a change of 1.04 J/m², against a bar of 0.45 and 0.54 for predicting no change"}}, "known_limit": "Against measurements of liquid metals on crystals with a gap, this method's works of separation did worse than predicting no change. They are those of ideal, clean faces, and can be many times the measured ones, above all on diamond, SiC and nitrides.", "warnings": ["r²SCAN often makes a magnetic metal's moments too large, as it may MnBi's.", "Nothing tests how far the two crystals would react in time, or whether this interface could be grown. Other faces, endings or oxygen contents can give very different values."], "caution": "Some of these results are doubtful; see the notes after them.", "substrate": {"formula": "Sr3SiO", "space_group": "Pnma", "lattice_lengths_A": [7.107, 10.057, 7.12], "face": "(100)", "cells_in_the_ending": 1, "outer_planes_before_relaxing": "Sr₂, Sr₂Si₂O₂ at 1.6 Å", "on_the_relaxed_bare_face": "each element's outermost atom lies at a depth of 0.0 Å for Sr, 1.3 Å for O and 1.5 Å for Si", "hse06_gap_eV": 0.68, "r2scan_rvv10_gap_without_spin_orbit_coupling_eV": 0.47, "spin_orbit_coupling_included": true, "bare_ionisation_energy_eV": 2.05, "bare_electron_affinity_eV": 1.37}, "film": {"formula": "MnBi", "space_group": "P6_3/mmc", "lattice_lengths_A": [4.28, 4.28, 5.998], "face": "(10-10)", "cells_in_the_ending": 1, "outer_planes_before_relaxing": "Bi, Mn₂ at 1.2 Å, Bi at 2.5 Å", "on_the_relaxed_bare_face": "each element's outermost atom lies at a depth of 0.0 Å for Bi and 1.4 Å for Mn", "note": "The lattice lengths are the unstrained crystal's, and the bare levels the strained film's.", "bare_work_function_eV": 4.43}, "fit": "3 cells of MnBi(10-10) on 1 of Sr₃SiO(100), with [1-21-3] along [001], in 71.6 Å² and 118 atoms; the film is strained by −3.1% and −4.0% in the plane and +3.9% along its normal", "values": {"electron_barrier_eV": 0.81, "hole_barrier_eV": -0.13, "work_of_separation_J_per_m2": 0.86, "shortest_distance_across_A": 3.38, "interface_dipole_eV": 2.25}, "standard_errors": {"electron_barrier_eV": 0.2, "hole_barrier_eV": 0.2, "interface_dipole_eV": 0.2}, "definitions": {"electron_barrier_eV": "The substrate's conduction edge less the Fermi level.", "hole_barrier_eV": "The Fermi level less the substrate's valence edge.", "work_of_separation_J_per_m2": "The energy to part the interface into two relaxed slabs, with the film still strained.", "shortest_distance_across_A": "The shortest distance between an atom of the substrate and one of the film.", "interface_dipole_eV": "How far joining raises the film's levels against the substrate's, from where a common vacuum level puts them.", "standard_errors": "Rough allowances for tied endings, a field in a slab, charge in r²SCAN's bands or a semimetal's gap on the k-mesh. They aren't statistical, and leave out the method's own error."}, "search": ["the learned potential PET-MAD, with D3's dispersion, relaxed 32 placings, and has a work of separation of 0.98 J/m² for this one", "Sr₃SiO ends, before relaxing and in one cell of its face, in Sr₂, Sr₂Si₂O₂ at 1.6 Å", "MnBi ends, before relaxing and in one cell of its face, in Bi, Mn₂ at 1.2 Å, Bi at 2.5 Å", "the potential has no spin, and was given Ti in place of Mn", "in the search, magnetic MnBi kept its bulk's structure throughout"], "other_endings": [], "bonding": "shortest distance across 3.38 Å (Bi–Sr, the film's atom first); contacts within 1.17 times their covalent radii and 0.7 Å of both atoms' shortest: Bi–Sr 9.8 per nm² at 3.38–3.85 Å, Mn–Sr 2.8 per nm² at 3.51–3.54 Å", "magnetism": ["bulk MnBi is ferromagnetic, with 4.0 µB on Mn and 3.9 µB for each formula unit, which came lowest from 6 collinear starts in VASP's r²SCAN before it was relaxed, by 113 meV for each magnetic atom; longer and non-collinear orders weren't tried, and the real crystal's may differ", "in our DFT code's spheres, which differ from VASP's, its magnetic atoms nearest the interface have 4.0 to 4.1 µB on Mn, against 4.1 µB on Mn at the bare face; inside the slab they have 3.9 to 4.0 µB on Mn", "with spins started as in the bulk, the joined cell has 91.7 µB, and its parts 92.4"], "moments_of_the_structures_atoms_bohr_magnetons": [-0.0, -0.0, 0.0, -0.0, 0.0, 0.0, 0.0, 0.0, -0.0, -0.0, 0.0, 0.0, 0.0, 0.0, 0.0, 0.0, -0.0, 0.0, -0.0, -0.0, -0.0, -0.0, 0.0, -0.0, 0.0, 0.0, -0.0, 0.0, -0.0, -0.0, -0.0, -0.0, -0.0, -0.0, -0.0, -0.0, -0.0, -0.0, -0.0, -0.0, -0.0, -0.0, -0.01, -0.0, -0.0, -0.0, -0.0, -0.01, -0.0, -0.0, -0.0, -0.0, -0.05, -0.02, -0.0, -0.0, -0.01, -0.07, -0.01, -0.0, -0.0, -0.0, -0.22, 0.0, -0.01, -0.0, -0.0, -0.31, 0.0, -0.0, -0.2, 4.09, 4.09, -0.15, -0.15, 3.95, 3.94, -0.15, -0.15, 3.93, 3.93, -0.13, -0.17, 4.03, 4.08, -0.11, -0.2, 4.09, 4.09, -0.15, -0.15, 3.94, 3.95, -0.15, -0.15, 3.94, 3.94, -0.13, -0.16, 4.1, 4.06, -0.11, -0.2, 4.09, 4.09, -0.15, -0.15, 3.95, 3.95, -0.15, -0.15, 3.94, 3.94, -0.14, -0.17, 4.09, 4.05, -0.14], "structure": {"cell_A": [[7.12, 0.0, 0.0], [0.0, 10.057, 0.0], [0.0, 0.0, 53.76]], "symbols": "Sr Sr Si Sr O O Sr Si Sr Sr Sr Sr Si Sr O O Sr Si Sr Sr Sr Sr Si Sr O O Sr Si Sr Sr Sr Sr Si Sr O O Sr Si Sr Sr Sr Sr Si Sr O O Sr Si Sr Sr Sr Sr Si Sr O O Sr Si Sr Sr Sr Sr Si Sr O O Sr Si Sr Sr Bi Mn Mn Bi Bi Mn Mn Bi Bi Mn Mn Bi Bi Mn Mn Bi Bi Mn Mn Bi Bi Mn Mn Bi Bi Mn Mn Bi Bi Mn Mn Bi Bi Mn Mn Bi Bi Mn Mn Bi Bi Mn Mn Bi Bi Mn Mn Bi", "substrate_atoms": 70, "positions_from_the_learned_potential_A": [[1.29, 0.06, 6.76], [1.29, 4.97, 6.76], [0.22, 7.54, 8.19], [3.93, 2.52, 7.83], [3.38, 0.05, 8.05], [3.38, 4.97, 8.05], [3.5, 7.54, 8.07], [0.12, 2.51, 8.3], [5.57, 9.89, 9.5], [5.58, 5.19, 9.49], [2.04, 0.25, 10.11], [2.04, 4.78, 10.11], [3.63, 7.54, 11.46], [6.74, 2.51, 11.59], [7.11, 0.01, 11.61], [7.11, 5.01, 11.6], [0.33, 7.54, 11.58], [3.57, 2.52, 11.77], [5.16, 9.77, 13.18], [5.16, 5.32, 13.18], [1.6, 0.29, 13.54], [1.6, 4.74, 13.54], [7.1, 7.54, 15.02], [3.96, 2.51, 15.09], [3.56, 0.0, 15.14], [3.56, 5.03, 15.14], [3.16, 7.54, 15.18], [0.02, 2.51, 15.25], [5.52, 9.77, 16.74], [5.52, 5.32, 16.74], [1.96, 0.29, 17.09], [1.96, 4.74, 17.09], [3.58, 7.54, 18.57], [6.72, 2.51, 18.64], [0.0, 0.0, 18.69], [0.0, 5.03, 18.69], [0.4, 7.54, 18.73], [3.54, 2.51, 18.81], [5.16, 9.77, 20.29], [5.16, 5.32, 20.29], [1.6, 0.29, 20.64], [1.6, 4.74, 20.64], [7.1, 7.54, 22.13], [3.96, 2.51, 22.2], [3.56, 0.0, 22.24], [3.56, 5.03, 22.24], [3.16, 7.54, 22.29], [0.02, 2.51, 22.36], [5.52, 9.77, 23.84], [5.52, 5.32, 23.84], [1.96, 0.29, 24.2], [1.96, 4.74, 24.2], [3.58, 7.55, 25.53], [6.78, 2.52, 25.83], [0.02, 0.0, 25.74], [0.01, 5.03, 25.75], [0.39, 7.53, 25.81], [3.53, 2.52, 25.79], [5.09, 9.81, 27.4], [5.04, 5.26, 27.35], [1.63, 0.19, 27.84], [1.6, 4.86, 27.95], [7.05, 7.54, 28.93], [3.52, 2.41, 29.9], [3.64, 10.04, 29.29], [3.67, 5.1, 29.36], [3.02, 7.59, 29.89], [6.9, 2.51, 29.17], [6.16, 9.88, 30.73], [5.78, 5.23, 30.64], [7.09, 9.34, 47.0], [7.09, 1.8, 45.72], [2.34, 0.12, 45.72], [4.72, 0.96, 44.44], [1.16, 0.96, 43.15], [1.16, 3.47, 41.87], [3.53, 1.8, 41.87], [3.53, 9.34, 40.58], [7.09, 9.34, 39.3], [7.09, 1.8, 38.01], [2.34, 0.12, 38.01], [4.72, 0.96, 36.73], [1.16, 0.96, 35.45], [5.9, 0.12, 34.16], [1.16, 8.5, 34.16], [3.53, 9.34, 32.88], [2.34, 2.63, 47.0], [2.34, 5.15, 45.72], [4.72, 3.47, 45.72], [7.09, 4.31, 44.44], [3.53, 4.31, 43.15], [3.53, 6.83, 41.87], [5.9, 5.15, 41.87], [5.9, 2.63, 40.58], [2.34, 2.63, 39.3], [2.34, 5.15, 38.01], [4.72, 3.47, 38.01], [7.09, 4.31, 36.73], [3.53, 4.31, 35.45], [1.16, 3.47, 34.16], [3.53, 1.8, 34.16], [5.9, 2.63, 32.88], [4.72, 5.99, 47.0], [4.72, 8.5, 45.72], [7.09, 6.83, 45.72], [2.34, 7.66, 44.44], [5.9, 7.66, 43.15], [5.9, 0.12, 41.87], [1.16, 8.5, 41.87], [1.16, 5.99, 40.58], [4.72, 5.99, 39.3], [4.72, 8.5, 38.01], [7.09, 6.83, 38.01], [2.34, 7.66, 36.73], [5.9, 7.66, 35.45], [3.53, 6.83, 34.16], [5.9, 5.15, 34.16], [1.16, 5.99, 32.88]], "relaxed_positions_A": [[1.29, 0.06, 6.76], [1.29, 4.97, 6.76], [0.22, 7.54, 8.19], [3.93, 2.52, 7.83], [3.38, 0.05, 8.05], [3.38, 4.97, 8.05], [3.5, 7.54, 8.07], [0.12, 2.51, 8.3], [5.57, 9.89, 9.5], [5.58, 5.19, 9.49], [2.04, 0.25, 10.11], [2.04, 4.78, 10.11], [3.63, 7.54, 11.46], [6.74, 2.51, 11.59], [7.11, 0.01, 11.61], [7.11, 5.01, 11.6], [0.33, 7.54, 11.58], [3.57, 2.52, 11.77], [5.16, 9.77, 13.18], [5.16, 5.32, 13.18], [1.6, 0.29, 13.54], [1.6, 4.74, 13.54], [7.1, 7.54, 15.02], [3.96, 2.51, 15.09], [3.56, 0.0, 15.14], [3.56, 5.03, 15.14], [3.16, 7.54, 15.18], [0.02, 2.51, 15.25], [5.52, 9.77, 16.74], [5.52, 5.32, 16.74], [1.96, 0.29, 17.09], [1.96, 4.74, 17.09], [3.58, 7.54, 18.57], [6.72, 2.51, 18.64], [0.0, 0.0, 18.69], [0.0, 5.03, 18.69], [0.4, 7.54, 18.73], [3.54, 2.51, 18.81], [5.16, 9.77, 20.29], [5.16, 5.32, 20.29], [1.6, 0.29, 20.64], [1.6, 4.74, 20.64], [7.1, 7.54, 22.13], [3.96, 2.51, 22.2], [3.56, 0.0, 22.24], [3.56, 5.03, 22.24], [3.16, 7.54, 22.29], [0.02, 2.51, 22.36], [5.52, 9.77, 23.84], [5.52, 5.32, 23.84], [1.96, 0.29, 24.2], [1.96, 4.74, 24.2], [3.59, 7.55, 25.59], [6.81, 2.52, 25.78], [0.03, -0.0, 25.74], [0.02, 5.03, 25.76], [0.36, 7.53, 25.77], [3.54, 2.52, 25.88], [5.11, 9.85, 27.39], [5.07, 5.23, 27.35], [1.65, 0.18, 27.77], [1.63, 4.87, 27.91], [6.98, 7.54, 28.94], [3.55, 2.41, 29.77], [3.63, 10.04, 29.25], [3.68, 5.11, 29.34], [3.08, 7.63, 29.81], [6.84, 2.5, 29.08], [6.14, 9.89, 30.79], [5.73, 5.21, 30.69], [7.09, 9.33, 47.0], [7.09, 1.79, 45.72], [2.34, 0.12, 45.72], [4.71, 0.95, 44.43], [1.15, 0.95, 43.15], [1.15, 3.47, 41.87], [3.53, 1.79, 41.87], [3.53, 9.33, 40.58], [7.09, 9.33, 39.3], [7.09, 1.8, 38.02], [2.33, 0.11, 38.01], [4.7, 0.96, 36.77], [1.14, 0.96, 35.5], [5.84, 0.15, 34.28], [1.15, 8.47, 34.21], [3.46, 9.34, 32.84], [2.34, 2.63, 47.0], [2.34, 5.14, 45.72], [4.71, 3.47, 45.72], [7.09, 4.31, 44.43], [3.53, 4.31, 43.15], [3.53, 6.82, 41.87], [5.9, 5.14, 41.87], [5.9, 2.63, 40.58], [2.34, 2.63, 39.3], [2.35, 5.15, 38.01], [4.72, 3.48, 38.01], [7.1, 4.3, 36.74], [3.54, 4.31, 35.48], [1.12, 3.52, 34.19], [3.55, 1.75, 34.24], [5.88, 2.59, 32.83], [4.71, 5.98, 47.0], [4.71, 8.5, 45.72], [7.09, 6.82, 45.72], [2.34, 7.66, 44.43], [5.9, 7.66, 43.15], [5.9, 0.12, 41.87], [1.15, 8.5, 41.87], [1.15, 5.98, 40.58], [4.71, 5.98, 39.3], [4.71, 8.5, 38.01], [7.09, 6.82, 38.01], [2.34, 7.66, 36.73], [5.89, 7.65, 35.49], [3.5, 6.84, 34.19], [5.98, 5.12, 34.23], [1.21, 6.02, 32.75]], "largest_force_eV_per_A": 0.064}, "notes_on_the_results": {"warnings": ["The Fermi level has reached r²SCAN's own valence band, whose carriers hold it back, so the barriers are less sure. The edges are read just behind the relaxed atoms.", "A negative barrier's size isn't reliable, since the edges were corrected after the charge had settled, and the k-mesh misses the band's extremum. It means that there is little or no barrier, and that the other is about the gap."]}, "run_times": ["structure search with the learned potential PET-MAD and D3 (118 atoms): 247 s on 16 vCPUs (AMD EPYC).", "r²SCAN+rVV10 potentials and edges of a bulk crystal in our DFT code (20 atoms): 8 s on 16 vCPUs (AMD EPYC).", "HSE06 band edges of a bulk crystal in our DFT code (20 atoms): 11 s on 60 vCPUs (AMD EPYC).", "r²SCAN+rVV10 relaxation of a slab in our DFT code, 3 runs (48 to 118 atoms): 56 to 1,044 s each on 16 vCPUs (AMD EPYC, Intel Xeon).", "r²SCAN+rVV10 single point of a slab in our DFT code (118 atoms): 924 s on 60 vCPUs (Intel Xeon).", "r²SCAN+rVV10 single point of a slab in our DFT code, 2 runs (48 to 70 atoms): 81 to 103 s each on 16 vCPUs (AMD EPYC, Intel Xeon)."]}